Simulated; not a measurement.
{"formula": "Fr4USe5", "space_group": "I4", "property": "electric field gradients and quadrupole couplings", "method": {"name": "r²SCAN+rVV10", "program": "dft", "known_error": "In our tests on 74 crystals, 83 quadrupole couplings of various elements lay typically 10% from the measured ones, and within 25% four times in five, though small ones can be far off."}, "notes": ["The gradients are for atoms at rest. Vzz is the tensor's principal value of largest size. A site's number counts its element's sites in the structure's order. The gradients are calculated with harder PAW data than usual, which can change the gradients at elements other than U by about a tenth.", "Spin–orbit coupling is left out, which can move the gradients at and beside U. In our tests it moved some heavy elements' by next to nothing, and Bi's in Bi₂Se₃ by over half.", "The remaining notes are on the crystal's structure and ground state.", "Nearly all the compounds of Fr from which the hull is built are copies of like elements' compounds, so a missing competing phase is likelier than usual.", "With spin–orbit coupling a gap in r²SCAN+rVV10 is usually too narrow, so it needn't be nearer the real one than the gap without."], "caution": "Some of these results are doubtful; see the notes after them.", "values": {"sites": {"Fr": {"Vzz_1e21_V_per_m2": -12.4, "asymmetry": 0.81}, "U": {"Vzz_1e21_V_per_m2": 55.7, "asymmetry": 0.0, "Vzz_axis": "along c (towards a neighbouring Se)"}, "Se1": {"Vzz_1e21_V_per_m2": -3.33, "asymmetry": 0.0}, "Se2": {"Vzz_1e21_V_per_m2": 6.04, "asymmetry": 0.73}}}, "structure": {"cell": {"a": 10.83, "c": 7.027}, "sites": [["Fr", "8c", 0.075, 0.3142, 0], ["U", "2a", 0, 0, 0.4676], ["Se", "2a", 0, 0, 0.0941], ["Se", "8c", 0.0908, 0.2259, 0.5034]], "relaxed_in": "r²SCAN+rVV10", "starting_structure": "a guess, made by putting other elements into another crystal's structure, with its cell estimated from like compounds, by learned potentials and a fit to DFT's volumes"}, "ground_state": {"method": "r²SCAN+rVV10", "program": "dft", "energy_above_hull_meV_per_atom": 34, "magnetic_order": "none"}, "notes_on_the_results": {"notes": ["Where the asymmetry is near 1, Vzz's sign and axis say little.", "The remaining notes are on the crystal's structure and ground state.", "At its size, the gap in r²SCAN+rVV10 is typically 20 to 40% too narrow, by our tests, and can be under half the real one."]}, "run_times": {"this_property": ["r²SCAN+rVV10 single point with electric field gradients (10 atoms, 96 k-points, 800 eV cutoff): 90 s on 16 vCPUs (Intel Xeon)."]}}